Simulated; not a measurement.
{"formula": "FrHg3F7", "space_group": "C2/m", "property": "effective masses", "method": {"name": "r²SCAN without spin–orbit coupling or phonons, as the bare bands' conductivity masses, averaged over each edge's carriers at 300 K", "program": "The DFT code and BoltzTraP2 26.3.1", "known_error": "In our tests against HSE06 with spin–orbit coupling, r²SCAN's mean masses were 8% off for the electrons of 12 semiconductors and 13% off for the holes of nine, which were mostly too light."}, "notes": ["A carrier's mass is the harmonic mean over directions.", "The distance to the next band is the least at one k-point, among the states within 0.1 eV of the edge.", "Spin–orbit coupling on its heavy atoms can change the masses markedly.", "Values are capped at 50 mₑ. A heavier mass is only rough, and the interpolation's noise can make it far too light.", "Coordinates of k are in the reciprocal axes of the conventional cell.", "The remaining notes are on the crystal's structure and ground state.", "Nearly all the compounds of Fr from which the hull is built are copies of like elements' compounds, so a missing competing phase is likelier than usual.", "The gap of a halide in r²SCAN is typically 25 to 35% too narrow, by our tests.", "With spin–orbit coupling a gap in r²SCAN is usually too narrow, so it needn't be nearer the real one than the gap without."], "structure": {"cell": {"a": 7.452, "b": 8.507, "c": 6.143, "beta": 106.3}, "sites": [["Fr", "2a", 0, 0, 0], ["Hg", "2b", 0, 0.5, 0], ["Hg", "4h", 0, 0.265, 0.5], ["F", "2c", 0, 0, 0.5], ["F", "4i", 0.3856, 0, 0.2865], ["F", "8j", 0.1791, 0.2995, 0.2521]], "relaxed_in": "r²SCAN", "starting_structure": "a guess, made by putting other elements into another crystal's structure, with its cell estimated from like compounds, by learned potentials and a fit to DFT's volumes"}, "values": {"electron_mass_mₑ": 0.43, "electron_masses_by_direction_mₑ": {"at 15° from [10−1]": 0.41, "along b": 0.42, "at 3° from [101]": 0.46}, "electron_density_of_states_mass_mₑ": 0.42, "effective_density_of_conduction_states_at_300_K_per_cm3": 6.9e+18, "conduction_bottom_at": "Γ", "distance_to_the_next_conduction_band_eV": 3.31, "hole_mass_mₑ": 3.0, "hole_masses_by_direction_mₑ": {"along b": 1.7, "along c": 2.5, "normal to the bc plane": "over 50"}, "hole_density_of_states_mass_mₑ": 7.4, "effective_density_of_valence_states_at_300_K_per_cm3": 5e+20, "valence_top_at": "near k = (0.06, 0.46, −0.01)", "distance_to_the_next_valence_band_eV": 0.29}, "ground_state": {"method": "r²SCAN", "program": "dft", "energy_above_hull_meV_per_atom": 61, "magnetic_order": "none"}, "notes_on_the_results": {"notes": ["Holes, whose edge lies at a point near k = (0.06, 0.46, −0.01): 1.69 mₑ along b, 2.51 along c and 67 normal to the bc plane, with a harmonic mean of 2.99. Their density-of-states mass, with all bands and valleys, is 7.36 mₑ. At the edge's own wavevector, the next band lies 0.51 eV lower. Among the states within 0.1 eV of the edge, that vertical distance falls to about 0.29 eV."]}, "run_times": {"this_property": ["r²SCAN single point with band energies, 2 runs (11 atoms, 48 k-points): 14 s (bands at 1 k-point) and 28 s (bands at 88 k-points) on 4 vCPUs (Intel Xeon).", "r²SCAN single point with band energies, 4 runs (11 atoms, 48 k-points): from 15 s (bands at 320 k-points) to 18 s (bands at 298 k-points) on 16 vCPUs (Intel Xeon), summing to 65 s.", "BoltzTraP2, band interpolation and Boltzmann transport (11 atoms, 4 bands, 606 irreducible k-points): 6 s on 4 vCPUs (Intel Xeon).", "Together these used 21 vCPU-minutes."]}}